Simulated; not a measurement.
{"property": "nucleation of a metal on a surface: a small cluster, flat against heaped", "metal": "W", "atoms": 6, "substrate": "bare C54-TiSi₂(001)", "series": ["W clusters on bare C54-TiSi₂(001), by the number of atoms", "Clusters of 6 atoms on bare C54-TiSi₂(001), by the metal", "Clusters of 6 W atoms, by the substrate"], "slab": "The slab was cut from the bulk crystal, with 4 atomic layers. The lowest 2 are held at the bulk's places. Its cell has 96 atoms. This four-layer slab takes a slight (2×1) distortion, which is calculated and not a measured one. This clean face is only metastable. ", "method": "Plane-wave PAW DFT, with a dipole correction, a 3×3 k-mesh and 0.15 eV of Gaussian smearing, from which the energies are extrapolated to none. r²SCAN+rVV10 (cutoff 450 eV) chose the structures. RPBE (420 eV) and PBEsol (420 eV) relaxed those again wherever they give a value, with no wider search. All are on r²SCAN+rVV10's lattice. In the DFT code each final energy had a search for lower electronic states with collinear spins, which doesn't try every magnetic order. There is no spin–orbit, zero-point or thermal term, and no vibrations were calculated. The free atom is in each method's lowest state, which needn't be the real atom's.", "search": "The learned potentials PET-MAD-S v1.6.0 and PET-OMat-S v1.0.0 (with D3) and a third one relaxed 530 random, grown and altered starts, and any that split or came within 4.3 Å of its periodic image was dropped. r²SCAN+rVV10 at 450 eV on a 2×2 k-mesh shifted off Γ began to relax 26 of their low structures, and went on with 6, of which 3 had the full settings. A potential also chose some of the relaxations' steps, but every structure here ends on DFT's own forces (at most 0.06 eV/Å, or 0.08 in the other relaxed methods).", "definitions": "A cluster is heaped if an atom sits on top of others, or stands over 1.2 Å above one and clearly further from the slab, so an upright one counts. Any other is called flat, and can be tilted, puckered or even three-dimensional. Either may be a saddle. One under which a bond of the slab has parted counts apart, as reacted. Reactions, alloying and defects weren't searched for. But for their difference, the energies are of the lower of flat and heaped, and a positive binding is a gain.", "known_errors": "This method missed our own marks against measurements. In r²SCAN+rVV10, dimers' binding on metals had a median error of 47% (0.09 eV; always guessing the measured median gives 34%), too strong in 6 of 14, with the right sign in 10 of 11 changes over 0.1 eV. Lone atoms' binding, nearly all on metals, had a median error of 26% (0.53 eV; always guessing the measured median gives 15%), too strong in 21 of 26, with the right sign in 48 of 62 changes over 0.1 eV. Whether the flat cluster of six is the lower gave the observed wetting in 50 of 59 pairs, and wrongly said 'wets' in 9 and 'does not wet' in 0, while guessing that metals alone are wetted gets 50. No nitride, silica or passivated face was among these. A search of twice the effort from another seed, on 25 random pairs of this sort, ended over 0.1 eV lower for 8 of 129 structures and as much higher for 1 (by at most 1.2 eV, or 11% of that one's binding against free atoms). It found 6 forms that the first hadn't, and missed 3. With a denser mesh (and a metal one layer thicker) or a wider sheet, the binding per atom of 12 clusters of four against free atoms moved by at most 0.09 eV (2%). Heaped less flat moved by at most 0.11 eV (10% of its mean size), but for one case whose new search missed the lowest heap, by 2.0 eV.", "doubts": ["Some of these results are doubtful; see the notes after them."], "energies_eV": {"heaped less flat, for the whole cluster (positive if flat is lower)": {"r²SCAN+rVV10": -0.19, "RPBE": -0.45, "PBEsol": -0.31}, "binding per atom, against lone adatoms": {"r²SCAN+rVV10": 1.43, "RPBE": 1.34, "PBEsol": 1.43}, "binding of the last atom, against a lone adatom": {"r²SCAN+rVV10": 1.46, "RPBE": 1.36, "PBEsol": 1.48}, "energy per atom over the bulk metal": {"r²SCAN+rVV10": 1.84, "RPBE": 1.56, "PBEsol": 1.7}, "binding per atom, against free atoms": {"r²SCAN+rVV10": 6.51, "RPBE": 6.09, "PBEsol": 7.45}, "binding against two clusters, of 4 and 2 atoms": {"r²SCAN+rVV10": 1.7, "RPBE": 1.66, "PBEsol": 1.72}, "binding against two clusters, of 3 and 3 atoms": {"r²SCAN+rVV10": 2.16, "RPBE": 1.97, "PBEsol": 2.14}}, "agreement_on_the_sign": {"heaped less flat, for the whole cluster (positive if flat is lower)": "all 3 methods agree", "binding per atom, against lone adatoms": "all 3 methods agree"}, "reacted_over_the_lowest_intact_in_r²SCAN+rVV10_eV": -3.33, "structures_in_r²SCAN+rVV10": {"surface_cell_ang": [[12.55, 0.0], [-1.76, 12.49]], "flat": {"shape": "planar", "raised_atoms": 0, "distances_between_neighbours_ang": [2.49, 2.5, 2.51, 2.54, 2.57, 2.58, 2.88, 3.01, 3.17], "each_atom's_nearest_in_the_slab_ang": ["Si 2.50, Si 2.52, Ti 2.62", "Si 2.45, Si 2.59, Ti 2.69", "Si 2.42, Ti 2.64, Si 2.71", "Ti 2.45, Si 2.48, Si 2.52", "Si 2.42, Si 2.49", "Si 2.43, Si 2.55, Ti 2.63"], "heights_over_the_clean_slab's_highest_atom_but_H_ang": [1.83, 1.88, 1.93, 1.53, 1.91, 1.85], "largest_move_of_a_slab_atom_but_H_ang": 0.37, "bader_charge_e": -1.02, "atoms'_Hirshfeld_moments_muB": [0.0, 0.0, 0.0, 0.0, 0.0, 0.0], "moment_of_the_cell_muB": 0.0, "work_function_eV": 4.14, "binding_within_the_cluster_lifted_off_and_frozen_eV": 18.3, "binding_of_that_frozen_cluster_to_the_slab_eV": 20.58, "distance_to_its_periodic_image_ang": 6.8, "atoms_from_its_middle_ang": ["W -0.42 1.03 0.01", "W 0.58 -1.34 0.06", "W 2.08 1.44 0.11", "W -2.28 -1.31 -0.29", "W -2.99 1.05 0.09", "W 3.03 -0.88 0.03"], "nearest_slab_atoms_ang": ["Si -3.84 -0.11 -1.87", "Si 0.96 1.44 -2.04", "Si 1.82 -1.16 -2.05", "Ti -0.81 -0.50 -2.08", "Si -2.87 -3.19 -1.80", "Si -1.78 2.28 -1.71", "Si 4.62 -1.92 -1.67", "Si -0.23 -3.13 -1.63", "Ti 3.62 0.78 -1.93", "Si 2.87 3.35 -1.64", "Ti -4.43 2.45 -1.87"]}, "heaped": {"shape": "three-dimensional", "raised_atoms": 1, "distances_between_neighbours_ang": [2.45, 2.47, 2.5, 2.52, 2.66, 2.67, 2.78, 2.78, 2.79, 2.85], "each_atom's_nearest_in_the_slab_ang": ["Si 2.43, Si 2.57, Ti 2.60", "Si 2.42, Si 2.55, Ti 2.62", "Si 3.78", "Si 2.48, Si 2.53, Ti 2.64", "Si 2.50, Si 2.56, Ti 2.63", "Ti 2.43, Si 2.49, Si 2.50"], "heights_over_the_clean_slab's_highest_atom_but_H_ang": [1.88, 1.86, 3.36, 1.82, 1.86, 1.68], "largest_move_of_a_slab_atom_but_H_ang": 0.48, "bader_charge_e": -0.75, "atoms'_Hirshfeld_moments_muB": [0.0, 0.0, 0.0, 0.0, 0.0, 0.0], "moment_of_the_cell_muB": 0.0, "work_function_eV": 3.89, "binding_within_the_cluster_lifted_off_and_frozen_eV": 19.29, "binding_of_that_frozen_cluster_to_the_slab_eV": 19.77, "distance_to_its_periodic_image_ang": 7.3, "atoms_from_its_middle_ang": ["W 2.36 -0.64 -0.20", "W 1.37 2.03 -0.22", "W 0.60 0.22 1.28", "W -0.25 -1.58 -0.25", "W -1.22 1.03 -0.22", "W -2.86 -1.07 -0.39"], "nearest_slab_atoms_ang": ["Si 0.16 1.53 -2.25", "Si 1.12 -1.04 -2.25", "Ti -1.49 -0.51 -2.33", "Si -3.39 -2.88 -2.01", "Si -4.41 0.17 -1.93", "Si -0.67 -3.35 -2.01", "Si 2.04 3.74 -1.98", "Si -2.61 2.28 -1.97", "Si 3.90 -1.69 -1.96", "Ti 2.83 1.02 -2.14"]}, "reacted": {"shape": "three-dimensional", "distances_between_neighbours_ang": [2.39, 2.46, 2.52, 2.56, 2.71, 2.86, 2.87, 2.87, 3.0], "each_atom's_nearest_in_the_slab_ang": ["Si 2.48, Si 2.55, Si 2.58, Si 2.61, Si 2.63, Ti 2.69", "Si 2.51, Si 2.52, Ti 2.60, Ti 2.70, Si 2.86", "Si 2.58, Si 2.68", "Si 2.51, Ti 2.53, Si 2.63, Si 2.63", "Si 2.54, Si 2.58, Si 2.60, Si 2.68, Ti 2.69, Si 2.69", "Si 2.55, Si 2.58"], "heights_over_the_clean_slab's_highest_atom_but_H_ang": [0.01, 1.71, 2.05, 2.07, -0.14, 2.42], "slab_bonds_parted": {"Si–Si": 11, "Si–Ti": 7}, "largest_move_of_a_slab_atom_but_H_ang": 2.47, "bader_charge_e": 0.23, "atoms'_Hirshfeld_moments_muB": [0.0, 0.0, 0.0, 0.0, 0.0, 0.0], "moment_of_the_cell_muB": 0.0, "work_function_eV": 4.27, "distance_to_its_periodic_image_ang": 8.4, "atoms_from_its_middle_ang": ["W -0.39 -1.71 -1.34", "W -2.33 1.67 0.36", "W 1.07 -0.68 0.69", "W 0.51 1.78 0.72", "W 2.41 -0.64 -1.49", "W -1.27 -0.43 1.07"], "nearest_slab_atoms_ang": ["Si 1.57 -3.00 -0.54", "Si -2.63 -0.34 -1.12", "Si -0.88 3.65 -0.22", "Ti -0.57 1.11 -1.47", "Si 3.54 -1.55 -3.57", "Si -2.33 -2.55 0.13", "Si 0.75 -0.84 -3.46", "Si 3.03 1.00 0.54", "Si 5.01 -0.70 -1.46", "Si -1.09 -3.03 -3.47", "Si 2.12 2.30 -1.30", "Ti 2.65 1.05 -3.57", "Ti -0.65 -4.38 -1.35", "Ti -3.15 3.47 -1.48", "Ti 3.98 -2.94 -1.42", "Si -4.93 1.76 -0.84", "Ti -1.89 -0.53 -3.57"]}}, "lone_adatom": {"binding_against_the_free_atom_eV": {"r²SCAN+rVV10": 5.09, "RPBE": 4.75, "PBEsol": 6.02}, "in_r²SCAN+rVV10": {"each_atom's_nearest_in_the_slab_ang": ["Si 2.31, Si 2.31"], "heights_over_the_clean_slab's_highest_atom_but_H_ang": [1.65], "largest_move_of_a_slab_atom_but_H_ang": 0.22, "bader_charge_e": -0.9, "atoms'_Hirshfeld_moments_muB": [0.2], "moment_of_the_cell_muB": 0.2, "work_function_eV": 3.62}}, "free_atom's_unpaired_electrons": {"r²SCAN+rVV10": 6.0, "RPBE": 6.0, "PBEsol": 6.0}, "bulk_metal_cohesive_energy_eV": {"r²SCAN+rVV10": 8.35, "RPBE": 7.65, "PBEsol": 9.14}, "clean_slab_in_r²SCAN+rVV10": {"work_function_eV": 3.84}, "other_runs": "Those of the lone adatom, the clean slab and the other references are in this pair's record of two atoms, and each smaller cluster's in its own.", "notes_on_the_results": {"doubts": ["With 1, 2, 3, 4, 5 and 6 W a reacted structure lies lower in r²SCAN+rVV10, so the intact ones that the energies use are only metastable."]}, "run_times": ["relaxations with a learned potential, and not DFT, 5 runs (102 atoms): 1 to 45 s each on one shared H100.", "search for a cluster's structures on the learned potential PET-MAD-S v1.6.0 (102 atoms): 968 s on 8 vCPUs (AMD EPYC).", "search for a cluster's structures on the learned potential PET-OMat-S v1.0.0 (102 atoms): 753 s on 8 vCPUs (AMD EPYC).", "r²SCAN+rVV10 points of a first look at a cluster, in the DFT code, 9 runs (102 atoms): 168 to 525 s each on 16 vCPUs (AMD EPYC, AMD EPYC 9755, Intel Xeon, Intel Xeon 6975P-C).", "r²SCAN+rVV10 points of a first look at a cluster (first steps chosen on PET-MAD-S v1.6.0, corrected to them), in the DFT code, 9 runs (102 atoms): 161 to 631 s each on 16 vCPUs (AMD EPYC, AMD EPYC 9755, Intel Xeon, Intel Xeon 6975P-C, Intel Xeon Platinum 8175M, Intel Xeon Platinum 8488C).", "r²SCAN+rVV10 points of a first look at a cluster (first steps chosen on PET-OMat-S v1.0.0, corrected to them), in the DFT code, 8 runs (102 atoms): 184 to 362 s each on 16 vCPUs (AMD EPYC, Intel Xeon, Intel Xeon 6975P-C).", "r²SCAN+rVV10 points that relax a cluster, in the DFT code (102 atoms): 329 s on 16 vCPUs (AMD EPYC).", "r²SCAN+rVV10 points that relax a cluster (first steps chosen on PET-MAD-S v1.6.0, corrected to them), in the DFT code, 3 runs (102 atoms): 241 to 321 s each on 8 vCPUs (AMD EPYC, Intel Xeon).", "r²SCAN+rVV10 points that relax a cluster (first steps chosen on PET-OMat-S v1.0.0, corrected to them), in the DFT code (102 atoms): 178 s on 8 vCPUs (Intel Xeon).", "r²SCAN+rVV10 points that relax a cluster, with the search for lower states, in the DFT code (102 atoms): 446 s on 32 vCPUs (AMD EPYC).", "r²SCAN+rVV10 points that relax a cluster, with the search for lower states (first steps chosen on PET-OMat-S v1.0.0, corrected to them), in the DFT code (102 atoms): 1,219 s on 32 vCPUs (AMD EPYC).", "r²SCAN+rVV10 points that relax a cluster, with the search for lower states (first steps chosen on PET-MAD-S v1.6.0, corrected to them), in the DFT code (102 atoms): 519 s on 32 vCPUs (AMD EPYC).", "RPBE points that relax a cluster, with the search for lower states, in the DFT code (102 atoms): 574 s on 32 vCPUs (AMD EPYC).", "PBEsol points that relax a cluster, with the search for lower states, in the DFT code (102 atoms): 411 s on 32 vCPUs (Intel Xeon).", "r²SCAN+rVV10 single points of a cluster lifted off its slab, with the search for lower states, in the DFT code, 2 runs (6 atoms): 525 to 768 s each on 8 vCPUs (AMD EPYC, Intel Xeon).", "RPBE points that relax a cluster, with the search for lower states (first steps chosen on PET-OMat-S v1.0.0, corrected to them), in the DFT code (102 atoms): 306 s on 32 vCPUs (AMD EPYC).", "PBEsol points that relax a cluster, with the search for lower states (first steps chosen on PET-OMat-S v1.0.0, corrected to them), in the DFT code (102 atoms): 264 s on 32 vCPUs (Intel Xeon)."]}